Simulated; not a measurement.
{"formula": "BaV(BF4)F6", "space_group": "Pnma", "property": "phonon spectrum", "method": {"name": "harmonic phonons by finite displacements in r²SCAN", "program": "Our DFT code for the forces and phonopy 4.13 for the interpolation, with our own scripts for the force constants and sums", "known_error": "In our tests of r²SCAN, 11 of 136 crystals with a measured structure had an imaginary mode, and in 7 crystals whose lowest mode was at 20i to 73i cm⁻¹, VASP's lay within 9 cm⁻¹ of it."}, "notes": ["The force constants are from frozen waves at 8 distinct wavevectors, on a superlattice that is at least 12 Å across.", "The LO–TO splitting is from Born charges and ε∞ found by perturbation theory in our DFT code with r²SCAN.", "The optical frequencies at Γ are without the shift of the longitudinal modes.", "The zone's boundary is listed only where a wave doubles the cell.", "The dispersion's lines are in the reciprocal axes of the conventional cell, and run from Γ up to the wave that doubles the primitive cell. A point with * is interpolated, which is least sure for the lowest branches, and can make a real mode imaginary. At ζ = 0 the longitudinal modes have their shift for that direction. Only the lowest and the highest modes are listed, and … stands for the rest.", "A negative frequency is an imaginary one.", "Wavevectors q are in the reciprocal axes of the conventional cell.", "The remaining notes are on the crystal's structure and ground state.", "The gap of a halide in r²SCAN is typically 25 to 35% too narrow, by our tests."], "caution": "Some of these results are doubtful; see the notes after them.", "structure": {"cell": {"a": 10.5, "b": 6.451, "c": 11.909}, "sites": [["Ba", "4c", 0.2372, 0.25, 0.1057], ["V", "4c", 0.4848, 0.25, 0.7953], ["B", "4c", 0.3575, 0.25, 0.4266], ["F", "4c", 0.0839, 0.25, 0.822], ["F", "4c", 0.3241, 0.25, 0.3128], ["F", "4c", 0.3871, 0.25, 0.9193], ["F", "4c", 0.4903, 0.25, 0.4361], ["F", "8d", 0.0804, 0.0528, 0.6408], ["F", "8d", 0.1145, 0.5549, 0.2348], ["F", "8d", 0.1924, 0.5737, 0.9785]], "relaxed_in": "r²SCAN", "starting_structure": "a guess, made by putting other elements into another crystal's structure, and relaxing or resizing it with learned potentials"}, "values": {"has_imaginary_modes": true, "most_imaginary_frequency_cm-1": -35, "most_imaginary_at": "Γ", "highest_frequency_cm-1": 1126, "optical_frequencies_at_gamma_cm-1": [-35, -32, -30, 8, 19, 33, 33, 34, 41, 44, 45, 45, 48, 49, 51, 52, 53, 54, 56, 57, 59, 61, 62, 62, 62, 63, 66, 67, 71, 72, 73, 75, 79, 79, 80, 82, 84, 84, 86, 92, 95, 96, 97, 113, 113, 120, 124, 124, 125, 134, 136, 138, 139, 139, 144, 146, 149, 154, 156, 156, 156, 157, 157, 159, 160, 175, 175, 177, 177, 306, 308, 310, 311, 312, 312, 313, 313, 313, 313, 314, 314, 315, 315, 317, 317, 320, 320, 321, 322, 323, 324, 328, 329, 337, 337, 342, 343, 346, 346, 347, 347, 520, 521, 524, 524, 525, 526, 526, 527, 527, 527, 528, 528, 528, 529, 531, 531, 533, 533, 539, 557, 628, 631, 633, 634, 639, 645, 656, 661, 665, 666, 680, 683, 708, 713, 736, 745, 799, 799, 801, 801, 1049, 1050, 1053, 1053, 1054, 1058, 1059, 1060, 1063, 1085, 1089, 1105], "highest_longitudinal_frequency_at_gamma_cm-1": 1126, "frequencies_at_zone_boundary_cm-1": {"q = (1/2, 0, 1/2)": [-31, -31, -4, -4, 24, 24, 28, 28, 30, 30, 42, 42, 42, 42, 42, 42, 45, 45, 48, 48, 50, 50, 58, 58, 59, 59, 64, 64, 70, 70, 73, 73, 73, 73, 76, 76, 81, 81, 84, 84, 88, 88, 90, 90, 90, 90, 100, 100, 126, 126, 130, 130, 136, 136, 139, 139, 151, 151, 155, 155, 156, 156, 157, 157, 158, 158, 158, 158, 175, 175, 177, 177, 309, 309, 311, 311, 312, 312, 312, 312, 313, 313, 314, 314, 315, 315, 317, 317, 320, 320, 321, 321, 324, 324, 329, 329, 337, 337, 342, 342, 346, 346, 347, 347, 522, 522, 523, 523, 526, 526, 526, 526, 526, 526, 527, 527, 529, 529, 529, 529, 533, 533, 548, 548, 634, 634, 639, 639, 653, 653, 661, 661, 671, 671, 676, 676, 725, 725, 740, 740, 799, 799, 801, 801, 1048, 1048, 1054, 1054, 1057, 1057, 1059, 1059, 1077, 1077, 1117, 1117], "q = (0, 0, 1/2)": [-28, -28, -17, -17, -2, -2, 27, 27, 27, 27, 34, 34, 45, 45, 46, 46, 49, 49, 52, 52, 56, 56, 58, 58, 63, 63, 64, 64, 66, 66, 68, 68, 75, 75, 76, 76, 80, 80, 82, 82, 88, 88, 90, 90, 97, 97, 104, 104, 124, 124, 125, 125, 135, 135, 139, 139, 140, 140, 154, 154, 157, 157, 157, 157, 159, 159, 168, 168, 174, 174, 177, 177, 307, 307, 311, 311, 312, 312, 313, 313, 313, 313, 314, 314, 315, 315, 317, 317, 320, 320, 321, 321, 324, 324, 329, 329, 337, 337, 342, 342, 346, 346, 347, 347, 521, 521, 524, 524, 526, 526, 527, 527, 527, 527, 528, 528, 528, 528, 531, 531, 532, 532, 551, 551, 630, 630, 633, 633, 643, 643, 662, 662, 669, 669, 692, 692, 713, 713, 749, 749, 799, 799, 801, 801, 1051, 1051, 1054, 1054, 1059, 1059, 1060, 1060, 1084, 1084, 1107, 1107], "q = (1/2, 0, 0)": [-24, -24, -16, -16, -12, -12, 27, 27, 29, 29, 37, 37, 44, 44, 45, 45, 48, 48, 51, 51, 56, 56, 56, 56, 57, 57, 60, 60, 68, 68, 70, 70, 72, 72, 74, 74, 76, 76, 86, 86, 86, 86, 92, 92, 94, 94, 118, 118, 125, 125, 131, 131, 135, 135, 139, 139, 145, 145, 154, 154, 155, 155, 156, 156, 158, 158, 159, 159, 175, 175, 176, 176, 309, 309, 311, 311, 312, 312, 313, 313, 313, 313, 314, 314, 315, 315, 316, 316, 320, 320, 321, 321, 324, 324, 329, 329, 337, 337, 342, 342, 346, 346, 347, 347, 522, 522, 523, 523, 525, 525, 526, 526, 527, 527, 528, 528, 529, 529, 530, 530, 532, 532, 548, 548, 634, 634, 639, 639, 652, 652, 661, 661, 669, 669, 679, 679, 726, 726, 739, 739, 799, 799, 801, 801, 1052, 1052, 1054, 1054, 1056, 1056, 1059, 1059, 1076, 1076, 1114, 1114], "q = (0, 1/2, 1/2)": [-15, -15, 10, 10, 18, 18, 36, 36, 40, 40, 42, 42, 45, 45, 47, 47, 49, 49, 56, 56, 57, 57, 60, 60, 60, 60, 66, 66, 66, 66, 68, 68, 71, 71, 74, 74, 77, 77, 78, 78, 84, 84, 84, 84, 98, 98, 120, 120, 122, 122, 125, 125, 132, 132, 138, 138, 145, 145, 146, 146, 155, 155, 155, 155, 158, 158, 160, 160, 177, 177, 177, 177, 306, 306, 310, 310, 312, 312, 313, 313, 313, 313, 316, 316, 316, 316, 319, 319, 321, 321, 322, 322, 326, 326, 326, 326, 340, 340, 340, 340, 346, 346, 347, 347, 521, 521, 524, 524, 525, 525, 527, 527, 528, 528, 529, 529, 530, 530, 530, 530, 534, 534, 553, 553, 628, 628, 644, 644, 648, 648, 663, 663, 665, 665, 691, 691, 710, 710, 730, 730, 799, 799, 800, 800, 1044, 1044, 1047, 1047, 1057, 1057, 1060, 1060, 1096, 1096, 1103, 1103], "q = (0, 1/2, 0)": [-13, -13, -13, -13, 27, 27, 37, 37, 38, 38, 40, 40, 44, 44, 47, 47, 51, 51, 54, 54, 54, 54, 58, 58, 63, 63, 64, 64, 67, 67, 70, 70, 71, 71, 75, 75, 79, 79, 79, 79, 83, 83, 89, 89, 103, 103, 108, 108, 119, 119, 121, 121, 131, 131, 142, 142, 146, 146, 147, 147, 154, 154, 155, 155, 158, 158, 161, 161, 177, 177, 177, 177, 306, 306, 310, 310, 312, 312, 313, 313, 313, 313, 316, 316, 317, 317, 318, 318, 321, 321, 321, 321, 326, 326, 326, 326, 340, 340, 341, 341, 347, 347, 347, 347, 521, 521, 524, 524, 525, 525, 526, 526, 528, 528, 529, 529, 529, 529, 531, 531, 538, 538, 552, 552, 628, 628, 642, 642, 654, 654, 661, 661, 666, 666, 692, 692, 713, 713, 725, 725, 799, 799, 800, 800, 1044, 1044, 1048, 1048, 1059, 1059, 1061, 1061, 1097, 1097, 1099, 1099], "q = (1/2, 1/2, 0)": [-12, -12, -12, -12, 28, 28, 28, 28, 42, 42, 42, 42, 45, 45, 45, 45, 50, 50, 50, 50, 57, 57, 57, 57, 64, 64, 64, 64, 69, 69, 69, 69, 74, 74, 74, 74, 76, 76, 76, 76, 90, 90, 90, 90, 105, 105, 105, 105, 120, 120, 120, 120, 137, 137, 137, 137, 145, 145, 145, 145, 155, 155, 155, 155, 159, 159, 159, 159, 177, 177, 177, 177, 309, 309, 309, 309, 313, 313, 313, 313, 314, 314, 314, 314, 317, 317, 317, 317, 321, 321, 321, 321, 326, 326, 326, 326, 340, 340, 340, 340, 346, 346, 346, 346, 524, 524, 524, 524, 525, 525, 525, 525, 529, 529, 529, 529, 530, 530, 530, 530, 543, 543, 543, 543, 640, 640, 640, 640, 662, 662, 662, 662, 671, 671, 671, 671, 718, 718, 718, 718, 800, 800, 800, 800, 1045, 1045, 1045, 1045, 1059, 1059, 1059, 1059, 1100, 1100, 1100, 1100], "q = (1/2, 1/2, 1/2)": [-12, -12, -12, -12, 25, 25, 25, 25, 40, 40, 40, 40, 46, 46, 46, 46, 52, 52, 52, 52, 57, 57, 57, 57, 62, 62, 62, 62, 67, 67, 67, 67, 72, 72, 72, 72, 77, 77, 77, 77, 91, 91, 91, 91, 111, 111, 111, 111, 119, 119, 119, 119, 135, 135, 135, 135, 146, 146, 146, 146, 155, 155, 155, 155, 159, 159, 159, 159, 177, 177, 177, 177, 309, 309, 309, 309, 312, 312, 312, 312, 314, 314, 314, 314, 317, 317, 317, 317, 321, 321, 321, 321, 326, 326, 326, 326, 340, 340, 340, 340, 347, 347, 347, 347, 524, 524, 524, 524, 525, 525, 525, 525, 528, 528, 528, 528, 530, 530, 530, 530, 543, 543, 543, 543, 640, 640, 640, 640, 660, 660, 660, 660, 673, 673, 673, 673, 720, 720, 720, 720, 800, 800, 800, 800, 1045, 1045, 1045, 1045, 1058, 1058, 1058, 1058, 1101, 1101, 1101, 1101]}, "dispersion_cm-1": {"(ζ, 0, 0)": {"ζ = 0": [-35, -32, -30, 0, 0, 0, 8, 19, 33, 33, 34, 41, 44, 45, 46, 48, 49, "…", 1063, 1073, 1085, 1089, 1126], "ζ = 1/4*": [-32, -29, -26, -11, 15, 17, 18, 22, 23, 33, 37, 38, 44, 45, 45, "…", 1060, 1074, 1079, 1101, 1123], "ζ = 1/2": [-24, -24, -16, -16, -12, -12, 27, 27, 29, 29, 37, 37, 44, 44, 45, 45, 48, 48, 51, 51, 56, 56, 56, 56, 57, 57, 60, 60, 68, 68, "…", 1054, 1054, 1056, 1056, 1059, 1059, 1076, 1076, 1114, 1114]}, "(0, ζ, 0)": {"ζ = 0": [-35, -32, -30, 0, 0, 0, 8, 19, 33, 33, 34, 41, 44, 45, 45, 48, 49, "…", 1063, 1085, 1089, 1103, 1105], "ζ = 1/4*": [-28, -25, -12, 16, 18, 26, 27, 29, 29, 32, 38, 38, 38, 47, 48, "…", 1068, 1090, 1093, 1096, 1103], "ζ = 1/2": [-13, -13, -13, -13, 27, 27, 37, 37, 38, 38, 40, 40, 44, 44, 47, 47, 51, 51, 54, 54, 54, 54, 58, 58, 63, 63, 65, 65, 67, 67, 70, 70, "…", 1048, 1048, 1059, 1059, 1061, 1061, 1097, 1097, 1099, 1099]}, "(0, 0, ζ)": {"ζ = 0": [-35, -32, -30, 0, 0, 0, 8, 19, 33, 33, 34, 41, 44, 45, 45, 48, 49, 51, "…", 1063, 1080, 1085, 1105, 1108], "ζ = 1/4*": [-34, -29, -26, -15, 13, 16, 16, 21, 28, 33, 37, 40, 40, 44, 45, "…", 1062, 1082, 1085, 1105, 1108], "ζ = 1/2": [-28, -28, -17, -17, -2, -2, 27, 27, 27, 27, 34, 34, 45, 45, 46, 46, 49, 49, 52, 52, 56, 56, 58, 58, 63, 63, 64, 64, 66, 66, "…", 1054, 1054, 1059, 1059, 1060, 1060, 1084, 1084, 1107, 1107]}}, "density_of_states": {"bin_width_cm-1": 100, "percent_of_modes": [27, 17, 0, 21, 0, 13, 8, 4, 1, 0, 7, 1], "percent_imaginary": 2.2}, "mean_frequency_cm-1": null, "zero_point_energy_meV_per_atom": null, "vibrational_entropy_J_per_K_mol_atoms": null, "isochoric_heat_capacity_J_per_K_mol_atoms": null}, "ground_state": {"method": "r²SCAN", "program": "our DFT code", "energy_above_hull_meV_per_atom": 0, "magnetic_order": "none"}, "notes_on_the_results": {"notes": ["There are imaginary modes at 8 of the 8 wavevectors that were calculated. The lowest calculated mode is 35i cm⁻¹ at Γ. It has 99% of its kinetic energy on F. F moves furthest. So the crystal would distort at 0 K, unless zero-point motion prevents it. Heat can make such a structure stable, which harmonic phonons can't show.", "The sums over the modes don't count as values, since they need every mode to be real. With every imaginary mode, which is 2.2% of all, taken as a real one of the same size, the sums over the zone give a mean frequency of 347 cm⁻¹, a zero-point energy of 64.6 meV per atom, and at 298 K an entropy of 28.4 and a heat capacity of 19.0 J/(K·mol of atoms). The lowest gap in the spectrum runs from 179 to 306 cm⁻¹."]}, "run_times": {"this_property": ["Our DFT code, r²SCAN single point, 196 runs: from 16 s (52 atoms, 32 k-points) to 3.9 min (104 atoms, 16 k-points) on 16 vCPUs, summing to 4.6 h.", "Our DFT code, r²SCAN DFPT permittivity and Born charges with their ground state (52 atoms, 12 k-points, further k-points of its own for the field's response): 66 s on 16 vCPUs (Intel Xeon).", "phonopy, phonon spectrum and thermal properties from given force constants (52 atoms): 37 s on 4 vCPUs (Intel Xeon).", "phonopy, phonon density of states from given force constants (52 atoms): 3 s on 4 vCPUs (Intel Xeon).", "phonopy, phonon dispersion from given force constants (52 atoms): 3 s on 4 vCPUs (Intel Xeon).", "Together these used 74 vCPU-hours."]}}